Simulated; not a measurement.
{"property": "nucleation of a metal on a surface: a small cluster, flat against heaped", "metal": "Ir", "atoms": 2, "substrate": "Mo(110)", "series": ["Ir clusters on Mo(110), by the number of atoms", "Clusters of 2 atoms on Mo(110), by the metal", "Clusters of 2 Ir atoms, by the substrate"], "slab": "The slab was cut from the bulk crystal, and its lowest 48 atoms are held. Its cell has 96 atoms.", "method": "Plane-wave PAW DFT, with a dipole correction, a 3×3 k-mesh and 0.15 eV of Gaussian smearing, from which the energies are extrapolated to none. r²SCAN+rVV10 (cutoff 570 eV) chose the structures. RPBE (420 eV) and PBEsol (420 eV) relaxed those again wherever they give a value, with no wider search. Each of these has its own lattice constant. In the DFT code each final energy had a search for lower electronic states with collinear spins, which doesn't try every magnetic order. There is no spin–orbit, zero-point or thermal term, and no vibrations were calculated. The free atom is in each method's lowest state, which needn't be the real atom's.", "search": "The learned potentials PET-MAD-S v1.6.0 and PET-OMat-S v1.0.0 (with D3) relaxed 200 random, grown and altered starts, and any that split or came within 4.3 Å of its periodic image was dropped. r²SCAN+rVV10 at 450 eV on a 2×2 k-mesh shifted off Γ began to relax 7 of their low structures, and went on with 4, of which 2 had the full settings. A potential also chose some of the relaxations' steps, but every structure here ends on DFT's own forces (at most 0.06 eV/Å, or 0.08 in the other relaxed methods).", "definitions": "A cluster is heaped if an atom sits on top of others, or stands over 1.2 Å above one and clearly further from the slab, so an upright one counts. Any other is called flat, and can be tilted, puckered or even three-dimensional. Either may be a saddle. One under which a bond of the slab has parted counts apart, as reacted. Reactions, alloying and defects weren't searched for. But for their difference, the energies are of the lower of flat and heaped, and a positive binding is a gain.", "known_errors": "This method missed our own marks against measurements. In r²SCAN+rVV10, dimers' binding on metals had a median error of 47% (0.09 eV; always guessing the measured median gives 34%), too strong in 6 of 14, with the right sign in 10 of 11 changes over 0.1 eV. Lone atoms' binding, nearly all on metals, had a median error of 26% (0.53 eV; always guessing the measured median gives 15%), too strong in 21 of 26, with the right sign in 48 of 62 changes over 0.1 eV. Whether the flat cluster of six is the lower gave the observed wetting in 50 of 59 pairs, and wrongly said 'wets' in 9 and 'does not wet' in 0, while guessing that metals alone are wetted gets 50. No nitride, silica or passivated face was among these. A search of twice the effort from another seed, on 25 random pairs of this sort, ended over 0.1 eV lower for 8 of 129 structures and as much higher for 1 (by at most 1.2 eV, or 11% of that one's binding against free atoms). It found 6 forms that the first hadn't, and missed 3. With a denser mesh (and a metal one layer thicker) or a wider sheet, the binding per atom of 12 clusters of four against free atoms moved by at most 0.09 eV (2%). Heaped less flat moved by at most 0.11 eV (10% of its mean size), but for one case whose new search missed the lowest heap, by 2.0 eV.", "energies_eV": {"heaped less flat, for the whole cluster (positive if flat is lower)": {"r²SCAN+rVV10": 4.28, "RPBE": 3.79, "PBEsol": 4.59}, "binding per atom, against lone adatoms": {"r²SCAN+rVV10": 0.03, "RPBE": -0.02, "PBEsol": 0.06}, "binding of the last atom, against a lone adatom": {"r²SCAN+rVV10": 0.05, "RPBE": -0.03, "PBEsol": 0.12}, "energy per atom over the bulk metal": {"r²SCAN+rVV10": 0.13, "RPBE": -0.14, "PBEsol": 0.18}, "binding per atom, against free atoms": {"r²SCAN+rVV10": 7.45, "RPBE": 6.67, "PBEsol": 8.2}}, "agreement_on_the_sign": {"heaped less flat, for the whole cluster (positive if flat is lower)": "all 3 methods agree", "binding per atom, against lone adatoms": "too close to tell, as a value is within 0.04 eV of zero"}, "structures_in_r²SCAN+rVV10": {"surface_cell_ang": [[10.89, -7.7], [7.26, 10.27]], "flat": {"shape": "a line", "raised_atoms": 0, "distances_between_neighbours_ang": [2.77], "each_atom's_nearest_in_the_slab_ang": ["Mo 2.41, Mo 2.49, Mo 2.76", "Mo 2.41, Mo 2.49, Mo 2.77"], "heights_over_the_clean_slab's_highest_atom_but_H_ang": [1.82, 1.82], "largest_move_of_a_slab_atom_but_H_ang": 0.15, "bader_charge_e": -1.6, "atoms'_Hirshfeld_moments_muB": [0.0, 0.0], "moment_of_the_cell_muB": 0.0, "work_function_eV": 4.64, "binding_within_the_cluster_lifted_off_and_frozen_eV": 2.58, "binding_of_that_frozen_cluster_to_the_slab_eV": 12.31, "distance_to_its_periodic_image_ang": 11.1, "atoms_from_its_middle_ang": ["Ir -0.38 1.33 0.00", "Ir 0.38 -1.33 0.00"], "nearest_slab_atoms_ang": ["Mo -0.51 -2.69 -1.77", "Mo 0.52 2.69 -1.77", "Mo 1.42 0.11 -1.75", "Mo -1.41 -0.11 -1.75", "Mo -2.22 2.49 -1.71", "Mo 2.22 -2.50 -1.71"]}, "heaped": {"shape": "a line", "raised_atoms": 1, "distances_between_neighbours_ang": [2.3], "each_atom's_nearest_in_the_slab_ang": ["Mo 4.41", "Mo 2.44, Mo 2.44, Mo 2.80, Mo 2.81"], "heights_over_the_clean_slab's_highest_atom_but_H_ang": [4.12, 1.82], "largest_move_of_a_slab_atom_but_H_ang": 0.09, "bader_charge_e": -0.95, "atoms'_Hirshfeld_moments_muB": [1.5, 0.0], "moment_of_the_cell_muB": 1.4, "work_function_eV": 4.83, "binding_within_the_cluster_lifted_off_and_frozen_eV": 3.95, "binding_of_that_frozen_cluster_to_the_slab_eV": 6.66, "distance_to_its_periodic_image_ang": 12.6, "atoms_from_its_middle_ang": ["Ir 0.02 -0.01 1.15", "Ir -0.02 0.01 -1.15"], "nearest_slab_atoms_ang": ["Mo 0.93 1.37 -2.94", "Mo -0.98 -1.34 -2.94", "Mo 1.77 -1.25 -2.89", "Mo -1.82 1.29 -2.89"]}}, "lone_adatom": {"binding_against_the_free_atom_eV": {"r²SCAN+rVV10": 7.42, "RPBE": 6.69, "PBEsol": 8.13}, "in_r²SCAN+rVV10": {"each_atom's_nearest_in_the_slab_ang": ["Mo 2.42, Mo 2.42"], "heights_over_the_clean_slab's_highest_atom_but_H_ang": [1.81], "largest_move_of_a_slab_atom_but_H_ang": 0.11, "bader_charge_e": -0.86, "atoms'_Hirshfeld_moments_muB": [0.0], "moment_of_the_cell_muB": 0.0, "work_function_eV": 4.63}}, "free_atom's_unpaired_electrons": {"r²SCAN+rVV10": 3.0, "RPBE": 3.0, "PBEsol": 3.0}, "bulk_metal_cohesive_energy_eV": {"r²SCAN+rVV10": 7.58, "RPBE": 6.53, "PBEsol": 8.38}, "clean_slab_in_r²SCAN+rVV10": {"work_function_eV": 4.75}, "run_times": ["search for a cluster's structures on the learned potential PET-MAD-S v1.6.0, 2 runs (97 to 98 atoms): 231 to 624 s each on 8 vCPUs (AMD EPYC).", "search for a cluster's structures on the learned potential PET-OMat-S v1.0.0, 2 runs (97 to 98 atoms): 182 to 390 s each on 8 vCPUs (AMD EPYC).", "r²SCAN+rVV10 points of a first look at a cluster (first steps chosen on PET-MAD-S v1.6.0, corrected to them), in the DFT code, 5 runs (97 to 98 atoms): 382 to 2,284 s each on 16 vCPUs (AMD EPYC, Intel Xeon).", "r²SCAN+rVV10 points of a first look at a cluster (first steps chosen on PET-OMat-S v1.0.0, corrected to them), in the DFT code, 4 runs (97 to 98 atoms): 283 to 564 s each on 16 vCPUs (AMD EPYC, Intel Xeon).", "r²SCAN+rVV10 points that relax a cluster (first steps chosen on PET-MAD-S v1.6.0, corrected to them), in the DFT code, 2 runs (98 atoms): 217 to 738 s each on 8 vCPUs (Intel Xeon).", "r²SCAN+rVV10 points that relax a cluster (first steps chosen on PET-MAD-S v1.6.0, corrected to them), in the DFT code, 2 runs (98 atoms): 419 to 3,993 s each on 16 vCPUs (AMD EPYC, Intel Xeon).", "r²SCAN+rVV10 points that relax a cluster, with the search for lower states (first steps chosen on PET-MAD-S v1.6.0, corrected to them), in the DFT code, 2 runs (98 atoms): 836 to 1,874 s each on 32 vCPUs (AMD EPYC).", "RPBE points that relax a cluster, with the search for lower states (first steps chosen on PET-MAD-S v1.6.0, corrected to them), in the DFT code, 2 runs (98 atoms): 229 to 789 s each on 32 vCPUs (AMD EPYC).", "PBEsol points that relax a cluster, with the search for lower states (first steps chosen on PET-MAD-S v1.6.0, corrected to them), in the DFT code, 2 runs (98 atoms): 201 to 435 s each on 32 vCPUs (AMD EPYC).", "r²SCAN+rVV10 single points of a cluster lifted off its slab, with the search for lower states, in the DFT code, 2 runs (2 atoms): 177 to 599 s each on 8 vCPUs (AMD EPYC, Intel Xeon).", "r²SCAN+rVV10 relaxation of a bulk metal in the DFT code, 2 runs (1 atoms): 9 to 12 s each on 8 vCPUs (AMD EPYC).", "r²SCAN+rVV10 relaxation of a clean slab (96 atoms): 973 s on 16 vCPUs (AMD EPYC).", "test of whether clusters break a slab's bonds, on the learned potential PET-MAD-S v1.6.0 (100 atoms): 164 s on 4 vCPUs (AMD EPYC).", "test of whether clusters break a slab's bonds, on the learned potential PET-OMat-S v1.0.0 (100 atoms): 131 s on 4 vCPUs (AMD EPYC).", "r²SCAN+rVV10 points that relax a cluster, with the search for lower states (first steps chosen on PET-OMat-S v1.0.0, corrected to them), in the DFT code (97 atoms): 1,246 s on 32 vCPUs (AMD EPYC).", "RPBE relaxation of a bulk metal in the DFT code, 2 runs (1 atoms): 7 to 9 s each on 8 vCPUs (AMD EPYC).", "RPBE relaxation of a clean slab, 2 runs (96 atoms): 52 to 406 s each on 16 vCPUs (AMD EPYC).", "RPBE points that relax a cluster, with the search for lower states (first steps chosen on PET-OMat-S v1.0.0, corrected to them), in the DFT code (97 atoms): 258 s on 32 vCPUs (Intel Xeon).", "PBEsol relaxation of a bulk metal in the DFT code, 2 runs (1 atoms): 7 to 8 s each on 8 vCPUs (AMD EPYC).", "PBEsol relaxation of a clean slab, 2 runs (96 atoms): 48 to 577 s each on 16 vCPUs (AMD EPYC).", "PBEsol points that relax a cluster, with the search for lower states (first steps chosen on PET-OMat-S v1.0.0, corrected to them), in the DFT code (97 atoms): 245 s on 32 vCPUs (AMD EPYC).", "single point of the clean slab, with no result as it ran out of memory: 856 s on 16 vCPUs (Intel Xeon).", "r²SCAN+rVV10 single point of a clean slab, with the search for lower states, in the DFT code (96 atoms): 1,732 s on 32 vCPUs (Intel Xeon).", "r²SCAN+rVV10 states of a free atom in the DFT code (1 atoms): 242 s on 8 vCPUs (AMD EPYC).", "RPBE single point of a clean slab, with the search for lower states, in the DFT code (96 atoms): 519 s on 16 vCPUs (AMD EPYC).", "RPBE states of a free atom in the DFT code (1 atoms): 49 s on 8 vCPUs (AMD EPYC).", "PBEsol single point of a clean slab, with the search for lower states, in the DFT code (96 atoms): 446 s on 16 vCPUs (AMD EPYC).", "PBEsol states of a free atom in the DFT code (1 atoms): 30 s on 8 vCPUs (AMD EPYC)."]}